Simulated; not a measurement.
{"material": "P2₁/c LaTaO₄(100) on F-43m AlAs(110)", "family": "junctions of semiconductors and insulators", "design": {"substrate": "AlAs", "film": "LaTaO4", "fit": 1}, "method": "One abrupt interface between two stoichiometric slabs in vacuum, at 0 K, with the film strained to the substrate. Indices are on the axes of each space group's standard setting. Each crystal was relaxed beforehand in r²SCAN+rVV10 in VASP. The learned potential PET-MAD ranked its faces and endings, and with D3 chose the arrangement, and but for magnetic metals and some other magnets set the film's thinning and inner displacements and each slab's far face, which DFT holds as they are. r²SCAN+rVV10 in our DFT code (PAW, 480 eV, dipole correction) relaxed up to 6 Å on each side of the interface, and the same atoms of each slab alone, for up to three pairs of endings. The values are those of the pair with the highest work of separation less the cost of its two cuts, which is the potential's less what the bare slabs gain in DFT. Band edges are those of the unstrained bulk crystals in HSE06, plus any spin–orbit shift from r²SCAN in VASP, lined up by the atoms' potentials in each slab's middle, and followed to the interface along any field there.", "check_against_measurements": {"summary": "The valence offsets were compared with published measurements on 103 pairs, whatever face was measured, and the conduction offsets on 40, many of them derived from measured gaps. They were 0.91 and 0.93 eV off (root mean square). Half of the valence offsets were within 0.38 eV, but 19 missed by over 1 eV, and the worst by 3.9 eV. Sorted afterwards, those with a face that is said to be made neutral by a partly filled plane, or with a warning of a field, did no better than predicting no change, and those with a gap of over 6 eV were about 1.2 eV off. The work and the dipole are unchecked. About a fifth of the library was added after this comparison: most of its magnets, ordered alloys and semimetals, every crystal of over 24 atoms, and those with Pr, Nd or a noble gas.", "properties": {"valence offset": {"bar": "missed, with a mean error in a change of 0.92 eV, against a bar of 0.35 and 1.76 for predicting no change", "least_change_taken_as_resolved": "0.95 eV"}, "conduction offset": {"bar": "missed, with a mean error in a change of 0.70 eV, against a bar of 0.35 and 1.42 for predicting no change", "least_change_taken_as_resolved": "0.95 eV"}}}, "known_limit": "Our DFT code often warns that a k-mesh, which is shifted off Γ, lacks the crystal's symmetry. For 107 bulk crystals with that warning, the HSE06 gaps were within 0.1 eV of VASP's. Its effect on the slabs is untested.", "warnings": ["Nothing tests how far the two crystals would react in time, or whether this interface could be grown. Other faces, endings or oxygen contents can give very different values."], "substrate": {"formula": "AlAs", "space_group": "F-43m", "lattice_lengths_A": [5.667, 5.667, 5.667], "face": "(110)", "cells_in_the_ending": 1, "outer_planes_before_relaxing": "AlAs, AlAs at 2.0 Å", "on_the_relaxed_bare_face": "each element's outermost atom lies at a depth of 0.0 Å for As and 0.7 Å for Al", "hse06_gap_eV": 1.98, "r2scan_rvv10_gap_without_spin_orbit_coupling_eV": 1.76, "spin_orbit_coupling_included": true, "bare_ionisation_energy_eV": 5.74, "bare_electron_affinity_eV": 3.76}, "film": {"formula": "LaTaO4", "space_group": "P2_1/c", "lattice_lengths_A": [7.617, 5.561, 7.799], "face": "(100)", "cells_in_the_ending": 1, "outer_planes_before_relaxing": "La₂O₂, O₂ at 0.3 Å, Ta₂O₂ at 1.6 Å, O₂ at 2.5 Å", "on_the_relaxed_bare_face": "each element's outermost atom lies at a depth of 0.0 Å for O, 0.7 Å for La and 1.3 Å for Ta", "note": "The lattice lengths are the unstrained crystal's, and the bare levels the strained film's.", "hse06_gap_eV": 5.0, "r2scan_rvv10_gap_without_spin_orbit_coupling_eV": 3.98, "spin_orbit_coupling_included": true, "bare_ionisation_energy_eV": 7.53, "bare_electron_affinity_eV": 2.54}, "fit": "1 cell of LaTaO₄(100) on 2 of AlAs(110), with [010] along [001], in 45.4 Å² and 108 atoms; the film is strained by +2.8% and +1.9% in the plane and −1.8% along its normal", "values": {"valence_offset_eV": -3.78, "conduction_offset_eV": -0.76, "work_of_separation_J_per_m2": 1.27, "shortest_distance_across_A": 1.85, "interface_dipole_eV": -1.99, "alignment": "staggered (type II), with the lower conduction edge in LaTaO₄ and the higher valence edge in AlAs"}, "standard_errors": {}, "definitions": {"valence_offset_eV": "The film's valence edge less the substrate's.", "conduction_offset_eV": "The film's conduction edge less the substrate's.", "work_of_separation_J_per_m2": "The energy to part the interface into two relaxed slabs, with the film still strained.", "shortest_distance_across_A": "The shortest distance between an atom of the substrate and one of the film.", "interface_dipole_eV": "How far joining raises the film's levels against the substrate's, from where a common vacuum level puts them."}, "search": ["the learned potential PET-MAD, with D3's dispersion, relaxed 32 placings, and has a work of separation of 1.27 J/m² for this one", "AlAs ends, before relaxing and in one cell of its face, in AlAs, AlAs at 2.0 Å", "LaTaO₄ ends, before relaxing and in one cell of its face, in La₂O₂, O₂ at 0.3 Å, Ta₂O₂ at 1.6 Å, O₂ at 2.5 Å"], "other_endings": [], "bonding": "shortest distance across 1.85 Å (O–Al, the film's atom first); contacts within 1.17 times their covalent radii and 0.7 Å of both atoms' shortest: O–Al 4.4 per nm² at 1.85 Å, La–As 4.4 per nm² at 3.00–3.09 Å", "structure": {"cell_A": [[0.0, 5.667, 0.0], [-8.015, 0.0, 0.0], [0.0, 0.0, 51.84]], "symbols": "Al As Al As Al As Al As Al As Al As Al As Al As Al As Al As Al As Al As Al As Al As Al As Al As Al As Al As O O La La O O Ta Ta O O O O O O O O Ta Ta O O La La O O O O La La O O Ta Ta O O O O O O O O Ta Ta O O La La O O O O La La O O Ta Ta O O O O O O O O Ta Ta O O La La O O", "substrate_atoms": 36, "positions_from_the_learned_potential_A": [[-4.01, 5.24, 7.42], [-2.01, 4.08, 6.74], [-2.0, 2.85, 8.86], [-4.01, 1.43, 8.97], [-4.01, 5.65, 10.98], [-2.0, 4.22, 10.94], [-2.0, 2.83, 12.96], [-4.01, 1.42, 12.96], [-4.01, 0.0, 14.96], [-2.0, 4.25, 14.96], [-2.0, 2.83, 16.97], [-4.01, 1.42, 16.97], [-4.0, 0.01, 19.0], [-2.0, 4.26, 18.93], [-2.01, 2.86, 20.94], [-4.0, 1.43, 21.0], [-4.06, 5.58, 22.96], [-2.02, 4.27, 22.88], [-0.0, 5.24, 7.42], [-6.01, 4.08, 6.74], [-6.01, 2.85, 8.86], [-0.0, 1.43, 8.97], [-8.01, 5.65, 10.98], [-6.01, 4.22, 10.94], [-6.01, 2.83, 12.96], [0.0, 1.42, 12.96], [0.0, 0.0, 14.96], [-6.01, 4.25, 14.96], [-6.01, 2.83, 16.97], [-8.01, 1.42, 16.97], [-0.01, 0.02, 19.0], [-6.02, 4.27, 18.93], [-6.01, 2.84, 20.92], [-8.01, 1.44, 21.01], [-7.96, 5.55, 22.94], [-5.99, 4.13, 22.93], [-4.66, 1.1, 45.1], [-0.64, 3.79, 45.1], [-2.95, 5.26, 44.33], [-6.95, 5.3, 44.34], [-4.99, 3.99, 44.75], [-0.99, 0.9, 44.75], [-4.9, 2.39, 43.74], [-0.89, 2.5, 43.75], [-6.82, 2.07, 43.66], [-2.81, 2.82, 43.66], [-0.38, 4.25, 42.64], [-4.39, 0.64, 42.63], [-5.05, 3.48, 42.0], [-1.05, 1.42, 41.99], [-6.62, 0.05, 41.1], [-2.62, 4.84, 41.11], [-0.51, 5.4, 41.06], [-4.52, 5.16, 41.05], [-0.42, 3.94, 39.81], [-4.39, 0.97, 39.81], [-2.51, 2.54, 39.81], [-6.52, 2.35, 39.78], [-0.68, 0.94, 39.47], [-4.7, 3.96, 39.47], [-6.4, 1.11, 37.8], [-2.39, 3.76, 37.8], [-4.58, 5.18, 37.47], [-0.56, 5.37, 37.49], [-6.67, 3.79, 37.48], [-2.69, 1.07, 37.46], [-6.58, 2.35, 36.22], [-2.56, 2.53, 36.23], [-0.46, 2.0, 36.22], [-4.46, 2.87, 36.21], [-1.94, 4.29, 35.35], [-5.97, 0.59, 35.35], [-6.71, 3.43, 34.6], [-2.68, 1.46, 34.59], [-0.16, 0.06, 33.73], [-4.19, 4.82, 33.75], [-2.04, 5.38, 33.74], [-6.07, 5.18, 33.72], [-1.97, 3.94, 32.48], [-5.94, 0.97, 32.48], [-4.06, 2.54, 32.49], [-0.06, 2.35, 32.46], [-2.24, 0.94, 32.14], [-6.26, 3.96, 32.14], [-7.95, 1.11, 30.47], [-3.94, 3.76, 30.48], [-6.13, 5.18, 30.14], [-2.12, 5.37, 30.16], [-0.2, 3.79, 30.15], [-4.24, 1.07, 30.13], [-0.17, 2.42, 28.87], [-4.15, 2.52, 28.89], [-2.06, 2.06, 28.87], [-6.05, 2.81, 28.87], [-3.74, 4.38, 28.06], [-7.8, 1.35, 27.26], [-0.38, 4.14, 27.81], [-4.23, 1.46, 27.22], [-2.01, 5.61, 26.19], [-6.01, 5.13, 26.37], [-3.94, 5.24, 26.35], [-7.99, 5.17, 26.27], [-3.91, 3.6, 25.47], [-7.93, 0.72, 24.59], [-5.98, 2.3, 25.44], [-1.98, 2.2, 25.14], [-4.1, 0.75, 24.61], [-0.03, 3.57, 25.3]], "relaxed_positions_A": [[-4.01, 5.24, 7.42], [-2.01, 4.08, 6.74], [-2.0, 2.85, 8.86], [-4.01, 1.43, 8.97], [-4.01, 5.65, 10.98], [-2.0, 4.22, 10.94], [-2.0, 2.83, 12.96], [-4.01, 1.42, 12.96], [-4.01, 0.0, 14.96], [-2.0, 4.25, 14.96], [-2.0, 2.83, 16.97], [-4.01, 1.42, 16.97], [-4.0, 0.02, 19.0], [-2.0, 4.26, 18.93], [-2.0, 2.88, 20.93], [-4.0, 1.43, 21.04], [-4.11, 5.56, 22.98], [-2.01, 4.33, 22.87], [-0.0, 5.24, 7.42], [-6.01, 4.08, 6.74], [-6.01, 2.85, 8.86], [-0.0, 1.43, 8.97], [-8.01, 5.65, 10.98], [-6.01, 4.22, 10.94], [-6.01, 2.83, 12.96], [0.0, 1.42, 12.96], [0.0, 0.0, 14.96], [-6.01, 4.25, 14.96], [-6.01, 2.83, 16.97], [-8.01, 1.42, 16.97], [-0.01, 0.02, 19.0], [-6.01, 4.28, 18.94], [-6.0, 2.84, 20.91], [-8.01, 1.44, 21.04], [-7.91, 5.53, 22.96], [-5.99, 4.08, 22.96], [-4.69, 1.08, 45.13], [-0.68, 3.78, 45.13], [-2.98, 5.25, 44.36], [-6.99, 5.29, 44.37], [-5.03, 3.98, 44.78], [-1.02, 0.89, 44.78], [-4.93, 2.38, 43.77], [-0.92, 2.49, 43.78], [-6.86, 2.05, 43.69], [-2.85, 2.81, 43.69], [-0.41, 4.24, 42.67], [-4.42, 0.63, 42.66], [-5.09, 3.47, 42.03], [-1.09, 1.41, 42.02], [-6.66, 0.04, 41.13], [-2.66, 4.83, 41.14], [-0.55, 5.39, 41.09], [-4.56, 5.15, 41.08], [-0.45, 3.92, 39.84], [-4.43, 0.96, 39.84], [-2.54, 2.52, 39.84], [-6.56, 2.34, 39.82], [-0.72, 0.92, 39.5], [-4.74, 3.95, 39.5], [-6.44, 1.1, 37.83], [-2.42, 3.74, 37.83], [-4.62, 5.17, 37.5], [-0.6, 5.35, 37.52], [-6.71, 3.77, 37.51], [-2.72, 1.06, 37.49], [-6.62, 2.34, 36.25], [-2.6, 2.52, 36.26], [-0.5, 1.98, 36.25], [-4.5, 2.86, 36.24], [-1.98, 4.28, 35.38], [-6.01, 0.58, 35.38], [-6.74, 3.42, 34.63], [-2.72, 1.45, 34.62], [-0.2, 0.05, 33.76], [-4.23, 4.81, 33.78], [-2.08, 5.36, 33.77], [-6.11, 5.17, 33.75], [-2.0, 3.92, 32.51], [-5.98, 0.96, 32.51], [-4.1, 2.52, 32.52], [-0.09, 2.34, 32.49], [-2.27, 0.92, 32.17], [-6.29, 3.95, 32.17], [-7.99, 1.1, 30.5], [-3.97, 3.74, 30.51], [-6.17, 5.17, 30.17], [-2.15, 5.35, 30.19], [-0.24, 3.77, 30.18], [-4.28, 1.06, 30.16], [-0.22, 2.41, 28.88], [-4.19, 2.51, 28.91], [-2.09, 2.01, 28.89], [-6.08, 2.85, 28.9], [-3.71, 4.34, 28.09], [-7.72, 1.25, 27.37], [-0.44, 4.08, 27.82], [-4.33, 1.4, 27.29], [-2.01, 5.66, 26.24], [-6.02, 4.94, 26.42], [-3.89, 5.22, 26.38], [-7.97, 5.14, 26.3], [-3.84, 3.57, 25.51], [-7.88, 0.66, 24.63], [-5.98, 2.36, 25.52], [-1.98, 2.15, 24.92], [-4.16, 0.7, 24.65], [-0.09, 3.52, 25.33]], "largest_force_eV_per_A": 0.077}, "notes_on_the_results": {"warnings": ["In the slab of LaTaO₄, the elements' potentials have shifted from the bulk's by amounts that differ by 0.39 eV, and their mean places its edges."]}, "run_times": ["structure search with the learned potential PET-MAD and D3 (108 atoms): 210 s on 16 vCPUs (Intel Xeon).", "r²SCAN+rVV10 potentials and edges of a bulk crystal in our DFT code, 2 runs (2 to 24 atoms): 4 to 8 s each on 16 vCPUs (AMD EPYC).", "HSE06 band edges of a bulk crystal in our DFT code (2 atoms): 6 s on 16 vCPUs (AMD EPYC).", "HSE06 band edges of a bulk crystal in our DFT code (24 atoms): 14 s on 60 vCPUs (AMD EPYC).", "r²SCAN+rVV10 relaxation of a slab in our DFT code, 3 runs (36 to 108 atoms): 40 to 309 s each on 16 vCPUs (Intel Xeon).", "r²SCAN+rVV10 single point of a slab in our DFT code, 3 runs (36 to 108 atoms): 47 to 196 s each on 16 vCPUs (Intel Xeon)."]}